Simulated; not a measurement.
{"what": "One H atom of 5 eV hits bare Si(100), with buckled dimers (p(2×2)), after adding 10.2 Cl per nm², along the normal, as an ion from a plasma would", "aimed_at": "a point 0.1 Å from the highest Si atom", "series": "Other records change one of the energy, the projectile, the angle, the aim and the surface.", "method": "Born–Oppenheimer dynamics on r²SCAN forces from plane-wave PAW DFT in VASP, at a cutoff of 400 eV, with the PAW files Si_GW, H_GW and Cl_h, the Γ point, Gaussian smearing of 0.08 eV and no dipole correction. Our script moved the atoms by velocity Verlet, with a varying time step. The slab was relaxed in r²SCAN, to forces of 0.03 eV/Å, and starts at rest, with no thermal or zero-point motion. The H arrives as a neutral atom with 5 eV far from the surface, and stands for an ion that has been neutralised on its way in. It starts spin-polarised, and the total spin is free to change. The atoms at the slab's back are on weak springs, with friction and a mass of at least 16 daltons, so that they take up the shock as a deep solid would. Atoms over 6.1 Å to the side of the first contact have a weaker friction, which takes up what would have spread sideways, unless the projectile has touched them or they're off their sites. Spin-polarised states are tried as atoms come loose. They're also tried every 70 steps while a bond is broken. If a trial's state is lower, and the atom or group that gains the moment is loose, that gets the difference back as motion, having been pulled back by too high a state. Otherwise the difference is lost. Whatever comes clear of the slab is taken out of the cell, and its energy is corrected for the rest of its way by calculating it and the slab apart. The run ends 60 fs after the last atom had 1 eV or was on its way out, or at a limit of time or steps. It goes on for up to 510 fs after the hardest collision while a halogen, or a projectile heavier than He, is driven in and most of the energy is potential, since it may then rebound. If a bond has changed, an atom other than H is over 2 Å from its place, or the slab has gained or lost an atom, it's then relaxed with its back held, which is a sudden quench.", "surface": "The slab was cut from the bulk crystal, with 7 atomic layers and an H-capped back. The lowest 2 layers and their H are held. The p(2×2) buckling stands in for the real face's closely related c(4×2). The modified layer is the lowest of 11,095 structures that a search on learned potentials tried, of which r²SCAN+rVV10 in our DFT code relaxed and ranked the best. It needn't be the form that a plasma leaves. For this impact it was repeated sideways, to 2 times the area and thickened by 2.7 Å of its crystal. The cell is Si₁₄₄Cl₂₄H₃₂, over 236 Å², and 15.7 Å thick. Here only 64 atoms count as its back, and the rest are free. Before the impact, as judged by distance, 24 of the cell's 24 Cl atoms are already bonded to the host (as 14 SiCl, 2 SiCl₂ and 2 SiCl₃).", "known_errors": "This is one trajectory, and no yield or mean. The first collision changes smoothly with the aim and the energy, but what leaves and what damage stays can change wholly with a shift of a few tenths of an Å, as a real surface's vibrations would bring. The surface is undamaged, where one under a plasma is soon disordered. The electrons stay in their ground state, so an ion's neutralisation energy and any heating of the electrons are left out. Along the part of its path that lies no more than 1 Å outside the slab, Lindhard and Scharff's formula puts the projectile's loss to them at 0.2 eV (3% of its energy), which is only a rough guide for so slow an atom. The usual cells' sizes and frictions were tested with the learned potential NEP89 and a ZBL repulsion, on 780 impacts of Ar at 25 to 75 eV on 13 surfaces, against cells of about 800 to 1,500 atoms, which for the amorphous ones were wider but no deeper. The projectile's fate was the same in 97%, and the energy that it kept differed by a mean 0.4% of the impact's. Where either cell lost an atom off its top, both lost as many in about 70%. The counts of broken bonds differed by 28% of their mean. This sort of impact hasn't been checked against measurements.", "depths": "Depths count down from the host's top, which is the highest atom of its own elements in the slab at rest, outside any loose molecule, and are negative above that. Bonds are judged by distance.", "first_atoms_near_the_line_of_flight_in_r²SCAN": [{"atom": "Cl", "depth_Å": -1.03, "off_the_line_by_Å": 1.85, "bonded_to": "1 Si", "its_shortest_bond_Å": 2.04, "Bader_charge_e": -0.72}, {"atom": "Si", "depth_Å": 0.0, "off_the_line_by_Å": 0.1, "bonded_to": "1 Si and 3 Cl", "its_shortest_bond_Å": 2.04, "Bader_charge_e": 2.1}, {"atom": "Cl", "depth_Å": -0.64, "off_the_line_by_Å": 1.93, "bonded_to": "1 Si", "its_shortest_bond_Å": 2.04, "Bader_charge_e": -0.73}, {"atom": "Cl", "depth_Å": -0.57, "off_the_line_by_Å": 1.87, "bonded_to": "1 Si", "its_shortest_bond_Å": 2.04, "Bader_charge_e": -0.73}], "outcome_in_r²SCAN": "The H is reflected, and keeps 4.47 eV (89.5% of its energy). Nothing else leaves within 80 fs. No bond is left broken or new.", "the_trajectory_in_r²SCAN": {"fs": 80, "steps": 83, "the_projectile's_greatest_depth_Å": -1.06, "its_closest_approaches_Å": {"Cl": 1.88, "Si": 1.07}, "what_came_clear": [{"what": "H", "through": "the top", "clear_after_fs": 19, "kinetic_energy_far_away_eV": 4.47, "degrees_from_the_normal": 18, "turned_by_degrees": 162, "cost_of_the_rest_of_its_way_when_taken_out_eV": 0.03}], "greatest_kinetic_energy_of_one_of_the_slab's_atoms_eV": {"Si": {"in_the_trajectory": 0.38, "from_a_head-on_collision_of_two_free_atoms": 0.67}, "Cl": {"in_the_trajectory": 0.08, "from_a_head-on_collision_of_two_free_atoms": 0.54}}, "where_the_energy_is_at_the_end_eV": {"the_motion_of_all_that_left": 4.47, "the_motion_of_all_that_stayed": 0.23, "potential_energy": 0.26, "taken_up_by_friction": 0.0, "lost_by_the_total's_error": 0.03}, "some_steps": {"columns": ["fs", "the projectile's depth, Å", "its kinetic energy, eV", "its nearest atom, Å", "the slab's kinetic energy, eV", "the potential energy, eV"], "rows": [[0.3, -3.39, 5.03, "Cl 3.00", 0.0, -0.03], [2.3, -2.76, 4.96, "Cl 2.53", 0.0, 0.04], [4.4, -2.14, 4.64, "Si 2.14", 0.0, 0.35], [6.6, -1.51, 3.92, "Si 1.51", 0.0, 1.05], [8.9, -1.06, 0.18, "Si 1.07", 0.1, 4.74], [10.6, -1.24, 2.62, "Si 1.30", 0.4, 1.95], [13.1, -1.84, 3.97, "Si 1.98", 0.43, 0.59], [15.3, -2.44, 4.39, "Cl 2.44", 0.37, 0.22], [17.5, -3.03, 4.5, "Cl 2.90", 0.29, 0.18], [58.5, null, null, null, 0.13, 0.37]]}}, "the_hardest_collision": {"about": "The step with the greatest force on the projectile, before anything had left. Its potential energy counts from the slab at rest and the projectile far away, and is a single point in each method on r²SCAN's structures. ", "fs": 8.9, "depth_Å": -1.06, "nearest_atom": "Si", "distance_Å": 1.07, "r²SCAN_force_eV_per_Å": 20.3, "the_projectile's_kinetic_energy_eV": 0.18, "potential_energy_eV": {"r²SCAN": 4.74, "r²SCAN+rVV10": 4.72, "PBEsol": 4.57, "RPBE": 4.92}, "the_methods'_spread": "0.35 eV, which is 7% of the impact's energy"}, "starting_structure": {"about": "36 atoms at and beneath the first contact, relaxed in r²SCAN. All places are in Cartesian Å, with x and y from the aim, and z from the host's top. The line of flight crosses x = y = 0 at z = 0.00.", "cell": [[10.872, 10.872, 0.0], [-10.872, 10.872, 0.0], [0.0, 0.0, 29.7]], "r²SCAN_gap_on_these_k-points_eV": 1.4, "atoms": ["Cl -1.82 0.33 1.03", "Cl 0.68 -1.80 0.64", "Cl 1.19 1.45 0.57", "Si -0.09 -0.03 0.00", "Cl -3.00 -2.37 -0.66", "Cl -2.00 3.22 -1.08", "Cl 3.78 -2.43 -1.07", "Cl 2.01 4.76 -1.21", "Cl 2.01 -6.12 -1.21", "Cl -4.93 0.73 -1.24", "Cl 5.94 0.73 -1.24", "Cl -0.28 -3.96 -1.95", "Si -0.70 -0.04 -2.31", "Cl 2.37 1.11 -2.42", "Si -2.56 -1.58 -2.52", "Si 1.04 -5.30 -2.82", "Si 1.04 5.57 -2.82", "Si -1.42 2.29 -2.83", "Si -4.78 -4.54 -2.99", "Si 4.25 -2.98 -3.00", "Si -4.27 -0.05 -3.03", "Cl 4.36 3.29 -3.03", "Si -2.94 -3.50 -4.05", "Si -0.29 4.08 -4.06", "Si 2.46 -3.95 -4.17", "Si -3.08 1.56 -4.27", "Si 5.06 -1.20 -4.30", "Si -5.81 -1.20 -4.30", "Si 0.24 -0.55 -4.39", "Si 1.97 1.06 -4.46", "Si 1.16 -2.46 -5.47", "Si 1.08 2.93 -5.58", "Si -1.61 0.29 -5.65", "Si 3.77 0.19 -5.64", "Si 2.46 -1.17 -6.99", "Si -0.29 1.66 -7.01"]}, "run_times": ["r²SCAN relaxation in VASP (200 atoms): 1,520 s on 32 vCPUs (AMD EPYC).", "single points of a free atom or molecule in VASP, in several spin states (r²SCAN) (1 atoms): 30 s on 16 vCPUs (AMD EPYC).", "a leg of a r²SCAN trajectory in VASP, 3 runs (201 atoms): 2,600 to 7,816 s each on 32 vCPUs (Intel Xeon).", "single points in VASP (r²SCAN, r²SCAN+rVV10, PBEsol, RPBE), 2 runs (200 to 201 atoms): 561 to 760 s each on 32 vCPUs (AMD EPYC).", "single points of a free atom or molecule in VASP, in several spin states (r²SCAN, r²SCAN+rVV10, PBEsol, RPBE) (1 atoms): 65 s on 16 vCPUs (AMD EPYC).", "r²SCAN single point in VASP, with Bader's charges by critic2 (200 atoms): 354 s on 32 vCPUs (Intel Xeon)."]}